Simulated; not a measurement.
{"formula": "Ba2PN3", "space_group": "Cmcm", "property": "orbital make-up of the electronic states", "method": {"name": "r²SCAN, with Löwdin's projections of the states", "program": "our DFT code", "known_error": "In our tests on 61 crystals, our DFT code and VASP agreed within 0.05 eV on a centre and 1 point on a share nine times in ten, but another choice of orbitals often changes a share by 10 to 60% of itself, and typically moves a centre by 0.1 eV, or by 0.3 for an early metal's d and 0.7 for a metal's p."}, "notes": ["Our DFT code projects the states on free atoms' orbitals, made orthogonal by Löwdin's method, and our own script averages over energy, so counts and shares are approximate.", "A shell's centre is the mean energy of the middle 80% of its filled states, over all its element's atoms, and its marks are the means around their 10% and 90% points. Its count includes its share of the bonds, so a formally empty shell has one too.", "What a shell has below the lowest energy that is counted, as in the 2s bands of N, O and F, is left out, so its count can be short.", "Energies are from the valence-band top, and states are counted down to −12 eV, or −17 for Ba 5p. A shell may have gaps between its marks, so its centre is a mean and needn't be a level. Weight in a distant band can pull a mark far out, and the centre too.", "The shares of the highest filled and the lowest empty state are means over any states that are degenerate with them. Those within 0.3 eV can differ, since a flatter band nearby can outweigh that state.", "The rest of the states lies in shells that aren't named, such as most elements' outer s, or in no orbital, as between the atoms. Most metals' empty p shells aren't projected on, so their neighbours' counts and shares take in part of that weight.", "The empty d shell of Ba is projected on for the shares, and not for the counts.", "The d shell of Ba is wide enough to take in part of the neighbours' states, so its weight in the filled states can be too high.", "These states are calculated without spin–orbit coupling, which would split Ba 5p.", "The remaining notes are on the crystal's structure and ground state.", "The gap in r²SCAN is typically 20 to 30% too narrow, by our tests."], "caution": "The crystal's structure or ground state is in some doubt; see the notes after the results.", "structure": {"cell": {"a": 12.145, "b": 6.192, "c": 5.508}, "sites": [["Ba", "8g", 0.1491, 0.267, 0.25], ["P", "4c", 0, 0.8329, 0.25], ["N", "4a", 0, 0, 0], ["N", "8g", 0.1165, 0.7049, 0.25]], "relaxed_in": "r²SCAN", "starting_structure": "a guess, made by putting other elements into another crystal's structure, and relaxing or resizing it with learned potentials"}, "values": {"filled_shells": {"Ba 5p": {"electrons_per_atom": 5.9, "centre_eV": -12.5, "lower_mark_eV": -13.4, "upper_mark_eV": -11.3}, "P 3p": {"electrons_per_atom": 1.4, "centre_eV": -5.83, "lower_mark_eV": -9.6, "upper_mark_eV": -2.4}, "N 2p": {"electrons_per_atom": 4.5, "centre_eV": -2.47, "lower_mark_eV": -6.1, "upper_mark_eV": -0.5}}, "shares_within_0.3_eV_of_the_valence_band_top_percent": {"N 2p": 87, "Ba 5d": 9, "the rest": 4}, "shares_within_0.3_eV_of_the_conduction_band_bottom_percent": {"Ba 5d": 84, "N 2p": 6, "the rest": 10}, "shares_of_the_highest_filled_state_percent": {"N 2p": 94, "Ba 5d": 2, "the rest": 5}, "shares_of_the_lowest_empty_state_percent": {"Ba 5d": 87, "N 2p": 2, "P 3p": 1, "the rest": 11}}, "ground_state": {"method": "r²SCAN", "program": "our DFT code", "energy_above_hull_meV_per_atom": 99, "magnetic_order": "none"}, "notes_on_the_results": {"notes": ["The highest energy at which Ba 5p holds most of the states is −11.69 eV, and the next band begins 1.35 eV above that.", "The remaining notes are on the crystal's structure and ground state.", "The crystal lies 99 meV per atom above another structure of this formula, one built by analogy with a form of Sr₂CrN₃, in space group P-1."]}, "run_times": {"this_property": ["Our DFT code, r²SCAN single point with density of states, 2 runs (12 atoms, 5×5×5 k-mesh, 10×10×10 k-mesh for the density of states): 13 s each on 16 vCPUs (AMD EPYC).", "Of these, the runs added for the analysis of the shells (methods run: r²SCAN) used 3.5 vCPU-minutes.", "Of these, the runs added for the analysis of the band edges (methods run: r²SCAN) used 3.5 vCPU-minutes.", "A calculation may also rest on runs that weren't added for it."]}}